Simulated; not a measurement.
{"subject": "Diffusion of B in place of Si, with one Si vacancy, along the (101) twin boundary of TiSi2 (C54)", "series": ["Vacancies, alone or with a guest, diffusing along the (101) twin boundary of TiSi2 (C54), in which the moving element changes", "Diffusion of B in place of Si, with one Si vacancy, along grain boundaries of TiSi2 (C54), in which the boundary changes"], "method": "Plane-wave PAW r²SCAN, at a cutoff of 360 eV, with no spin–orbit coupling, zero-point energy, tunnelling or entropy. The periodic cell has 168 sites and one defect, 9.6 Å from its images. Its size is fixed, as are the atoms at its second boundary, 14.5 Å away. The perfect crystal's cell has 96 sites, and meshes that are about as dense. A learned potential proposed the defect's forms and the hops between them, some of several atoms at once, within about 4.5 Å of the boundary. An optimiser of ours then relaxed on r²SCAN's forces the forms that might be lowest, and the forms and saddles of the lowest routes, aiming at 0.03 eV/Å, on 6 k-points and with a Gaussian smearing of 0.25 eV. Those runs had no spin. It passed by those of the host's hops that the potential, corrected by the case's DFT results, put about 0.3 eV or more under their route's top. For some lesser hop it found only a path that stays under the route's top, and no saddle. Hops in which atoms pass from site to site in a ring round the cell, or that take an antisite about half its width from the rest of the defect, were left out. Each relaxed hop was traced from end to end, in steps that move no atom by more than about 1 Å, so a short one may have no points but its ends and its top. No frequencies were calculated. Each energy is a single point on 24 k-points, with a search for lower electronic states, extrapolated from a smearing of 0.15 eV. There the program solves a few k-points and interpolates to the rest, and the search's trials take a coarser mesh. The other methods are such single points on r²SCAN's deciding structures, on 24 k-points, scaled to their own volume of TiSi2: PBEsol (330 eV, lengths × 0.996) and RPBE (330 eV, lengths × 1.0114). Lengths, charges and moments are r²SCAN's. A route is a chain of hops that carries B on without end, at least partly along the named direction, and its migration barrier is its highest point over that defect's lowest form. A guest and its vacancy or extra atom travel together, within about half the cell's width, so routes on which they part are left out. Of the host's atoms only Si was sent from site to site, so forms and routes with antisites weren't sought, though any that turned up count. They could raise or lower the barrier. Each migration barrier counts from the lowest state in its own cell, so where the boundary binds the mover it can have a higher one than the crystal and still carry more.", "known_errors": "In random cases without a gap, a second search, twice as hard and on another potential, changed the easiest direction's value by 0.03 eV on average (2% of the mean value), and by over 0.1 eV in 4 of 32, and the other direction's by 0.02 eV on average (1% of the mean value), and by over 0.1 eV in 3 of 32. In tests, mostly of metals' grain boundaries, a new search in a cell of about twice the area changed the easiest direction's value by 0.15 eV on average (8% of the mean value), and by over 0.1 eV in 7 of 12, and the other direction's by 0.13 eV on average (6% of the mean value), and by over 0.1 eV in 3 of 11. One ordered boundary or interface at 0 K isn't a real one, which is more disordered and has many routes. ", "lab_check": "Too few measurements could be compared to pass or fail our migration barriers in conducting compounds. The mean error of r²SCAN was 1.56 eV for 3 loosely measured activation energies of guests in films of TiN (205% of their size, with all of ours too high). Such measurements disagree widely, and a film may have open gaps between its grains.", "clean_boundary": {"method": "r²SCAN", "crystal": "C54", "disorientation_deg": 58.59, "energy_J_m2": 0.306, "excess_volume_A": -0.12, "work_of_separation_J_m2": 3.55, "roomiest_hole_radius_A": 1.76, "roomiest_hole_radius_in_the_bulk_A": 1.74, "repeat_in_coincidence_cells": 1, "found_by": "A search of 928 trials on interatomic potentials, ranked by the learned PET-MAD, varied the grains' slide, the boundary's number of atoms and its repeat, at the crystal's composition. r²SCAN relaxed the lowest candidates, and this is the lowest of those that ended soundly, or the simplest that ties with it."}, "in_the_perfect_crystal": [{"defect": "B in place of Si, with one Si vacancy", "searched": {"PET-MAD": {"starts": 48, "forms": 48, "paths": 1160}, "r²SCAN": {"forms": 5, "paths": 4, "further_tops_looked_at": 50}}, "forms": [{"form": "A", "B": {"neighbours_A": {"Si": [2.06, 2.06]}, "next_atom_beyond_those_A": 2.42, "Voronoi_volume_A3": 14.7, "from_the_nearest_Si_site_A": 1.52, "Bader_charge_e": -1.66}, "emptiest_Si_site_before_it_was_emptied": {"neighbours_A": {"Si": [2.52, 2.52, 2.67, 2.79, 2.79, 3.19, 3.19, 3.19, 3.19], "Ti": [2.55, 2.55, 2.74, 2.74, 2.78]}, "next_atom_beyond_those_A": 4.18, "Voronoi_volume_A3": 13.9}, "nearest_atom_to_that_site_now_A": 1.52, "B_to_that_A": 1.52, "over_the_lowest_form_eV": {"r²SCAN": 0.0}}, {"form": "B", "B": {"neighbours_A": {"Si": [2.01, 2.04, 2.14]}, "next_atom_beyond_those_A": 2.41, "Voronoi_volume_A3": 12.6, "from_the_nearest_Si_site_A": 1.32, "Bader_charge_e": -1.88}, "emptiest_Si_site_before_it_was_emptied": {"neighbours_A": {"Si": [2.52, 2.52, 2.67, 2.79, 2.79, 3.19, 3.19, 3.19, 3.19], "Ti": [2.55, 2.55, 2.74, 2.74, 2.78]}, "next_atom_beyond_those_A": 4.18, "Voronoi_volume_A3": 13.9}, "nearest_atom_to_that_site_now_A": 2.51, "B_to_that_A": 3.75, "over_the_lowest_form_eV": {"r²SCAN": 0.11}}, {"form": "C", "B": {"neighbours_A": {"Si": [1.99, 2.02]}, "next_atom_beyond_those_A": 2.35, "Voronoi_volume_A3": 14.3, "from_the_nearest_Si_site_A": 1.22, "Bader_charge_e": -1.77}, "emptiest_Si_site_before_it_was_emptied": {"neighbours_A": {"Si": [2.52, 2.52, 2.67, 2.79, 2.79, 3.19, 3.19, 3.19, 3.19], "Ti": [2.55, 2.55, 2.74, 2.74, 2.78]}, "next_atom_beyond_those_A": 4.18, "Voronoi_volume_A3": 13.9}, "nearest_atom_to_that_site_now_A": 2.15, "B_to_that_A": 2.15, "over_the_lowest_form_eV": {"r²SCAN": 0.32}}], "main_hops": [{"hop": 1, "between_forms": ["B", "C"], "atoms_that_move_A": [["Si", 2.71], ["B", 2.24]], "B_at_the_top": {"neighbours_A": {"Si": [2.02, 2.03, 2.16]}, "next_atom_beyond_those_A": 2.38, "Voronoi_volume_A3": 12.5, "Bader_charge_e": -1.82}, "top_over_its_two_ends_eV": {"r²SCAN": [0.87, 0.65]}, "top_over_the_lowest_form_eV": {"r²SCAN": 0.97}}], "lowest_route_in_any_direction": {"hops_in_a_repeat": 6, "repeat_A": 4.75, "highest_hop": 1, "migration_barrier_eV": {"r²SCAN": 0.97, "PBEsol": 0.96, "RPBE": 0.87}}}], "at_the_boundary": [{"defect": "B in place of Si, with one Si vacancy", "searched": {"PET-MAD": {"starts": 156, "forms": 206, "paths": 1223}, "r²SCAN": {"forms": 41, "paths": 29, "further_tops_looked_at": 61}}, "forms": [{"form": "A", "B": {"height_A": 0.0, "neighbours_A": {"Si": [2.27, 2.58, 2.64, 2.64, 2.74], "Ti": [2.41, 2.41, 2.52, 2.52, 2.79]}, "next_atom_beyond_those_A": 3.22, "Voronoi_volume_A3": 12.4, "from_the_nearest_Si_site_A": 0.16, "Bader_charge_e": -1.01}, "emptiest_Si_site_before_it_was_emptied": {"height_A": 0.0, "neighbours_A": {"Ti": [2.55, 2.55, 2.62, 2.62, 2.71], "Si": [2.57, 2.57, 2.64, 2.64, 2.87, 3.04]}, "next_atom_beyond_those_A": 3.32, "Voronoi_volume_A3": 13.6}, "nearest_atom_to_that_site_now_A": 2.52, "B_to_that_A": 4.77, "over_the_lowest_form_eV": {"r²SCAN": 0.0}}, {"form": "B", "B": {"height_A": 0.0, "neighbours_A": {"Si": [2.32, 2.41, 2.41], "Ti": [2.5, 2.5, 2.54, 2.56, 2.56]}, "next_atom_beyond_those_A": 2.88, "Voronoi_volume_A3": 13.2, "from_the_nearest_Si_site_A": 0.19, "Bader_charge_e": -1.03}, "emptiest_Si_site_before_it_was_emptied": {"height_A": 0.0, "neighbours_A": {"Ti": [2.55, 2.55, 2.62, 2.62, 2.71], "Si": [2.57, 2.57, 2.64, 2.64, 2.87, 3.04]}, "next_atom_beyond_those_A": 3.32, "Voronoi_volume_A3": 13.6}, "nearest_atom_to_that_site_now_A": 2.46, "B_to_that_A": 2.74, "over_the_lowest_form_eV": {"r²SCAN": 0.14}}, {"form": "C", "B": {"height_A": 0.0, "neighbours_A": {"Si": [2.22, 2.56, 2.74, 2.74], "Ti": [2.4, 2.4, 2.47, 2.47]}, "next_atom_beyond_those_A": 2.9, "Voronoi_volume_A3": 13.3, "from_the_nearest_Si_site_A": 0.31, "Bader_charge_e": -1.07}, "emptiest_Si_site_before_it_was_emptied": {"height_A": 0.0, "neighbours_A": {"Ti": [2.55, 2.55, 2.62, 2.62, 2.71], "Si": [2.57, 2.57, 2.64, 2.64, 2.87, 3.04]}, "next_atom_beyond_those_A": 3.32, "Voronoi_volume_A3": 13.6}, "nearest_atom_to_that_site_now_A": 2.46, "B_to_that_A": 2.72, "over_the_lowest_form_eV": {"r²SCAN": 0.15}}, {"form": "D", "B": {"height_A": 0.0, "neighbours_A": {"Si": [2.38, 2.68, 2.69, 2.69, 2.7], "Ti": [2.39, 2.39, 2.48, 2.48, 2.84]}, "next_atom_beyond_those_A": 3.17, "Voronoi_volume_A3": 12.7, "from_the_nearest_Si_site_A": 0.21, "Bader_charge_e": -0.99}, "emptiest_Si_site_before_it_was_emptied": {"height_A": 0.0, "neighbours_A": {"Si": [2.5, 2.5, 2.73, 2.73, 2.87, 3.04, 3.11, 3.11], "Ti": [2.52, 2.53, 2.66, 2.72, 2.72]}, "next_atom_beyond_those_A": 3.36, "Voronoi_volume_A3": 13.6}, "nearest_atom_to_that_site_now_A": 2.48, "B_to_that_A": 5.52, "over_the_lowest_form_eV": {"r²SCAN": 0.88}}, {"form": "E", "B": {"height_A": 0.01, "neighbours_A": {"Si": [2.22, 2.62, 2.72, 2.75], "Ti": [2.4, 2.4, 2.45, 2.47, 2.89]}, "next_atom_beyond_those_A": 3.11, "Voronoi_volume_A3": 12.9, "from_the_nearest_Si_site_A": 0.27, "Bader_charge_e": -1.05}, "emptiest_Si_site_before_it_was_emptied": {"height_A": 2.04, "neighbours_A": {"Si": [2.5, 2.53, 2.64, 2.64, 2.79], "Ti": [2.55, 2.56, 2.71, 2.73, 2.79]}, "next_atom_beyond_those_A": 3.17, "Voronoi_volume_A3": 13.7}, "nearest_atom_to_that_site_now_A": 2.23, "B_to_that_A": 4.59, "over_the_lowest_form_eV": {"r²SCAN": 0.93}}, {"form": "F", "B": {"height_A": 2.54, "neighbours_A": {"Si": [2.01, 2.04, 2.13]}, "next_atom_beyond_those_A": 2.43, "Voronoi_volume_A3": 12.5, "from_the_nearest_Si_site_A": 1.31, "Bader_charge_e": -1.89}, "emptiest_Si_site_before_it_was_emptied": {"height_A": 2.07, "neighbours_A": {"Si": [2.51, 2.51, 2.64, 2.73, 2.78, 3.11, 3.18, 3.18, 3.2], "Ti": [2.53, 2.53, 2.71, 2.72, 2.8]}, "next_atom_beyond_those_A": 4.14, "Voronoi_volume_A3": 13.7}, "nearest_atom_to_that_site_now_A": 2.47, "B_to_that_A": 3.73, "over_the_lowest_form_eV": {"r²SCAN": 1.38}}, {"form": "G", "B": {"height_A": 2.02, "neighbours_A": {"Si": [2.39, 2.39, 2.48, 2.61, 2.77], "Ti": [2.47, 2.47, 2.63, 2.74, 2.78]}, "next_atom_beyond_those_A": 3.1, "Voronoi_volume_A3": 12.6, "from_the_nearest_Si_site_A": 0.05, "Bader_charge_e": -0.9}, "emptiest_Si_site_before_it_was_emptied": {"height_A": 0.0, "neighbours_A": {"Si": [2.5, 2.5, 2.73, 2.73, 2.87, 3.04, 3.11, 3.11], "Ti": [2.52, 2.53, 2.66, 2.72, 2.72]}, "next_atom_beyond_those_A": 3.36, "Voronoi_volume_A3": 13.6}, "nearest_atom_to_that_site_now_A": 2.47, "B_to_that_A": 4.55, "over_the_lowest_form_eV": {"r²SCAN": 1.43}}, {"form": "H", "B": {"height_A": 2.5, "neighbours_A": {"Si": [2.01, 2.03, 2.15]}, "next_atom_beyond_those_A": 2.43, "Voronoi_volume_A3": 12.4, "from_the_nearest_Si_site_A": 1.31, "Bader_charge_e": -1.83}, "emptiest_Si_site_before_it_was_emptied": {"height_A": 0.0, "neighbours_A": {"Si": [2.5, 2.5, 2.73, 2.73, 2.87, 3.04, 3.11, 3.11], "Ti": [2.52, 2.53, 2.66, 2.72, 2.72]}, "next_atom_beyond_those_A": 3.36, "Voronoi_volume_A3": 13.6}, "nearest_atom_to_that_site_now_A": 2.47, "B_to_that_A": 5.89, "over_the_lowest_form_eV": {"r²SCAN": 1.62}}, {"form": "I", "B": {"height_A": 2.52, "neighbours_A": {"Si": [2.0, 2.02, 2.14]}, "next_atom_beyond_those_A": 2.42, "Voronoi_volume_A3": 12.3, "from_the_nearest_Si_site_A": 1.35, "Bader_charge_e": -1.91}, "emptiest_Si_site_before_it_was_emptied": {"height_A": 2.04, "neighbours_A": {"Si": [2.5, 2.53, 2.64, 2.64, 2.79], "Ti": [2.55, 2.56, 2.71, 2.73, 2.79]}, "next_atom_beyond_those_A": 3.17, "Voronoi_volume_A3": 13.7}, "nearest_atom_to_that_site_now_A": 2.33, "B_to_that_A": 3.81, "over_the_lowest_form_eV": {"r²SCAN": 1.66}}], "main_hops": [{"hop": 1, "between_forms": ["B", "C"], "atoms_that_move_A": [["B", 2.88]], "B_at_the_top": {"height_A": 0.0, "neighbours_A": {"Si": [2.11, 2.37, 2.37], "Ti": [2.47, 2.47, 2.64, 2.64]}, "next_atom_beyond_those_A": 3.11, "Voronoi_volume_A3": 14.8, "Bader_charge_e": -1.05}, "top_over_its_two_ends_eV": {"r²SCAN": [0.81, 0.8]}, "top_over_the_lowest_form_eV": {"r²SCAN": 0.95}}, {"hop": 2, "between_forms": ["H", "G"], "atoms_that_move_A": [["B", 1.35]], "B_at_the_top": {"height_A": 2.5, "neighbours_A": {"Si": [2.01, 2.03, 2.15]}, "next_atom_beyond_those_A": 2.43, "Voronoi_volume_A3": 12.4, "Bader_charge_e": -1.83}, "top": "Its higher end, as no barrier was found between the two.", "top_over_its_two_ends_eV": {"r²SCAN": [0.0, 0.19]}, "top_over_the_lowest_form_eV": {"r²SCAN": 1.62}}, {"hop": 3, "between_forms": ["E", "D"], "atoms_that_move_A": [["Si", 2.5]], "Si_at_the_top": {"height_A": 1.2, "neighbours_A": {"Ti": [2.41, 2.46], "Si": [2.46, 2.55, 2.64]}, "next_atom_beyond_those_A": 2.91, "Voronoi_volume_A3": 17.0, "Bader_charge_e": -0.49}, "top_over_its_two_ends_eV": {"r²SCAN": [0.72, 0.77]}, "top_over_the_lowest_form_eV": {"r²SCAN": 1.65}}, {"hop": 4, "between_forms": ["I", "one that isn't listed"], "atoms_that_move_A": [["Si", 2.24]], "Si_at_the_top": {"height_A": 0.75, "neighbours_A": {"Si": [2.36, 2.41, 2.87], "Ti": [2.47, 2.48, 2.51, 2.93]}, "next_atom_beyond_those_A": 3.36, "Voronoi_volume_A3": 16.5, "Bader_charge_e": -0.7}, "top_over_the_lowest_form_eV": {"r²SCAN": 1.81}}, {"hop": 5, "between_forms": ["one that isn't listed", "G"], "atoms_that_move_A": [["Si", 2.85]], "Si_at_the_top": {"height_A": 0.02, "neighbours_A": {"Si": [2.35, 2.6, 2.65, 2.66], "Ti": [2.5, 2.5, 2.74, 2.75]}, "next_atom_beyond_those_A": 3.23, "Voronoi_volume_A3": 15.9, "Bader_charge_e": -0.6}, "top_over_the_lowest_form_eV": {"r²SCAN": 1.84}}, {"hop": 6, "between_forms": ["F", "I"], "atoms_that_move_A": [["Si", 2.65]], "Si_at_the_top": {"height_A": 2.1, "neighbours_A": {"Si": [2.4, 2.64, 2.73], "Ti": [2.48, 2.51, 2.77, 2.84]}, "next_atom_beyond_those_A": 3.14, "Voronoi_volume_A3": 17.2, "Bader_charge_e": -0.59}, "top_over_its_two_ends_eV": {"r²SCAN": [0.51, 0.24]}, "top_over_the_lowest_form_eV": {"r²SCAN": 1.89}}], "lowest_route_along_[010]": {"hops_in_a_repeat": 35, "repeat_A": {"[010]": 8.23, "[-101]": 4.89}, "highest_hop": 6, "migration_barrier_eV": {"r²SCAN": 1.89, "PBEsol": 2.05, "RPBE": 1.77}}, "lowest_route_along_[-101]": {"hops_in_a_repeat": 18, "repeat_A": {"[010]": 0.0, "[-101]": 4.89}, "highest_hop": 3, "migration_barrier_eV": {"r²SCAN": 1.65, "PBEsol": 1.61, "RPBE": 1.48}}}], "result": {"in the perfect crystal": {"migration_barrier_eV": {"r²SCAN": 0.97, "PBEsol": 0.96, "RPBE": 0.87}}, "along [010]": {"migration_barrier_eV": {"r²SCAN": 1.89, "PBEsol": 2.05, "RPBE": 1.77}}, "along [-101]": {"migration_barrier_eV": {"r²SCAN": 1.65, "PBEsol": 1.61, "RPBE": 1.48}}, "segregation_energy_eV_negative_if_bound": {"r²SCAN": -1.42, "PBEsol": -1.58, "RPBE": -1.36}, "easiest_top_over_the_lowest_state_in_the_perfect_crystal_eV": {"r²SCAN": 0.23, "PBEsol": 0.02, "RPBE": 0.11}, "easiest_direction_less_the_perfect_crystal_eV": {"r²SCAN": 0.67, "PBEsol": 0.64, "RPBE": 0.61}, "agreement": "The methods agree on the sign. In r²SCAN, PBEsol and RPBE the migration barrier is higher along the boundary. They span 0.06 eV, or 9% of the largest.", "with_the_segregation_energy_counted": {"about": "That difference plus the segregation energy is the change in the activation energy of the flux that this defect carries, while it's dilute and in equilibrium with the perfect crystal. A strongly bound one soon fills its sites, and then gains less. Another defect may carry more.", "easiest_direction_less_the_perfect_crystal_eV": {"r²SCAN": -0.75, "PBEsol": -0.94, "RPBE": -0.76}, "agreement": "The methods agree on the sign. In r²SCAN, PBEsol and RPBE that flux has a lower activation energy along the boundary. They span 0.19 eV, or 20% of the largest."}, "log10_rates": {"about": "The common logarithm of (kT/h) exp(−E/kT), per second, with that migration barrier as E. The prefactor is assumed, and entropies and correlation are left out, so it may be off by a few powers of ten. It's for a defect that is already there.", "at_100_C": {"easiest direction": {"r²SCAN": -9.4, "PBEsol": -8.9, "RPBE": -7.1, "spread": 2.3}, "perfect crystal": {"r²SCAN": -0.2, "PBEsol": -0.1, "RPBE": 1.1, "spread": 1.3}}, "at_400_C": {"easiest direction": {"r²SCAN": 0.8, "PBEsol": 1.1, "RPBE": 2.1, "spread": 1.3}, "perfect crystal": {"r²SCAN": 5.9, "PBEsol": 6.0, "RPBE": 6.6, "spread": 0.7}}}}, "structures": {"of": "B in place of Si, with one Si vacancy, at the boundary, relaxed in r²SCAN", "cell_A": [[8.228, 4.885, 0.0], [-8.228, 4.885, 0.0], [0.0, 0.0, 28.9399]], "boundary_at_z_A": 14.47, "symbols": "Ti Ti Ti Ti Ti Ti Ti Ti Ti Ti Ti Ti Si Si Si Si Si Si Si Si Ti Ti Ti Ti Ti Ti Ti Ti Ti Ti Ti Ti Ti Ti Ti Ti Ti Ti Ti Ti Ti Ti Ti Ti Ti Ti Ti Ti Ti Ti Ti Ti Ti Ti Ti Ti Ti Ti Ti Ti Ti Ti Ti Ti Si Si Si Si Si Si Si Si Si Si Si Si Si Si Si Si Si Si Si Si Si Si Si Si Si Si Si Si Si Si Si Si Si Si Si Si Si Si Si Si Si Si Si Si Si Si Si Si Si Si Si Si Si Si Si Si Si Si Si Si Si Si Si Si Si Si Si Si Si Si Si Si Si Si Si Si Si Si Si Si Si Si Si Si Si Si Si Si Si Si Si Si Si Si Si Si Si Si Si Si Si Si B", "lowest_form_A": [[5.16, 2.87, 0.0], [7.18, 0.42, 0.0], [1.04, 1.7, 1.98], [3.08, 4.14, 1.98], [1.04, 1.7, 26.96], [3.08, 4.14, 26.96], [5.16, 7.75, 0.0], [7.18, 5.31, 0.0], [1.04, 6.58, 1.98], [3.08, 9.02, 1.98], [1.04, 6.58, 26.96], [3.08, 9.02, 26.96], [2.46, 2.66, 0.0], [7.82, 2.87, 0.0], [4.52, 0.43, 0.0], [1.66, 0.22, 0.0], [2.46, 7.55, 0.0], [7.82, 7.75, 0.0], [4.52, 5.31, 0.0], [1.66, 5.1, 0.0], [5.15, 0.54, 4.14], [7.2, 2.98, 4.14], [3.08, 1.8, 6.19], [1.03, 4.24, 6.19], [5.15, 3.09, 8.32], [7.19, 0.65, 8.32], [3.09, 4.34, 10.36], [1.02, 1.9, 10.36], [7.17, 3.16, 12.58], [5.16, 0.79, 12.59], [3.09, 2.03, 14.47], [1.02, 4.43, 14.47], [7.17, 3.16, 16.36], [5.16, 0.79, 16.35], [3.09, 4.34, 18.58], [1.02, 1.9, 18.58], [5.15, 3.09, 20.62], [7.19, 0.65, 20.62], [1.03, 4.24, 22.75], [3.08, 1.8, 22.75], [5.15, 0.54, 24.8], [7.2, 2.98, 24.8], [5.15, 5.42, 4.14], [7.2, 7.86, 4.14], [3.08, 6.69, 6.19], [1.03, 9.13, 6.19], [5.14, 7.98, 8.31], [7.2, 5.53, 8.32], [3.09, 9.23, 10.38], [1.03, 6.79, 10.35], [7.2, 8.09, 12.5], [5.14, 5.65, 12.51], [3.04, 6.91, 14.47], [1.03, 9.32, 14.47], [7.2, 8.09, 16.44], [5.14, 5.65, 16.43], [3.09, 9.23, 18.56], [1.03, 6.79, 18.59], [5.14, 7.98, 20.63], [7.2, 5.53, 20.62], [1.03, 9.13, 22.75], [3.08, 6.69, 22.75], [5.15, 5.42, 24.8], [7.2, 7.86, 24.8], [0.29, 4.14, 2.04], [3.82, 1.69, 2.04], [5.87, 4.15, 2.07], [6.47, 1.7, 2.07], [1.76, 2.95, 4.1], [2.36, 0.51, 4.1], [4.42, 2.98, 4.14], [7.92, 0.54, 4.14], [0.31, 1.8, 6.22], [3.81, 4.24, 6.22], [6.48, 4.26, 6.22], [5.86, 1.82, 6.22], [2.37, 3.06, 8.28], [1.74, 0.62, 8.29], [7.92, 3.09, 8.3], [4.42, 0.65, 8.3], [0.3, 4.34, 10.35], [3.82, 1.9, 10.39], [6.46, 1.94, 10.42], [5.86, 4.38, 10.42], [2.35, 0.73, 12.43], [1.77, 3.16, 12.42], [7.95, 0.74, 12.41], [4.47, 3.21, 12.53], [0.39, 2.0, 14.47], [3.71, 4.51, 14.47], [6.44, 4.63, 14.47], [7.95, 0.74, 16.53], [4.47, 3.21, 16.41], [2.35, 0.73, 16.51], [1.77, 3.16, 16.52], [6.47, 1.94, 18.52], [5.86, 4.38, 18.52], [3.82, 1.9, 18.55], [0.3, 4.34, 18.58], [7.92, 3.08, 20.64], [4.42, 0.65, 20.64], [1.74, 0.62, 20.65], [2.37, 3.06, 20.66], [5.86, 1.82, 22.71], [6.48, 4.26, 22.72], [3.81, 4.24, 22.72], [0.31, 1.8, 22.72], [7.92, 0.54, 24.8], [4.42, 2.98, 24.8], [1.76, 2.95, 24.84], [2.36, 0.51, 24.84], [5.87, 4.15, 26.87], [6.47, 1.7, 26.87], [0.29, 4.14, 26.9], [3.82, 1.69, 26.9], [0.29, 9.02, 2.04], [3.82, 6.58, 2.04], [5.87, 9.03, 2.07], [6.47, 6.59, 2.07], [1.76, 7.84, 4.1], [2.36, 5.39, 4.1], [4.42, 7.87, 4.14], [7.92, 5.42, 4.14], [0.31, 6.69, 6.22], [3.81, 9.13, 6.22], [6.48, 9.15, 6.22], [5.86, 6.7, 6.22], [2.37, 7.96, 8.28], [1.75, 5.51, 8.28], [7.91, 7.97, 8.29], [4.42, 5.53, 8.3], [0.3, 9.23, 10.38], [3.81, 6.8, 10.38], [6.47, 6.82, 10.4], [5.86, 9.26, 10.42], [2.36, 5.62, 12.41], [1.77, 8.06, 12.41], [7.86, 5.64, 12.49], [4.47, 8.08, 12.52], [0.39, 6.88, 14.47], [3.68, 9.34, 14.47], [6.65, 9.74, 14.47], [7.86, 5.64, 16.45], [4.47, 8.08, 16.42], [2.36, 5.61, 16.52], [1.77, 8.06, 16.53], [6.47, 6.82, 18.54], [5.86, 9.26, 18.52], [3.81, 6.8, 18.56], [0.3, 9.23, 18.56], [7.91, 7.97, 20.65], [4.42, 5.53, 20.64], [1.75, 5.51, 20.66], [2.37, 7.96, 20.66], [5.86, 6.7, 22.72], [6.48, 9.15, 22.72], [3.81, 9.13, 22.72], [0.31, 6.69, 22.72], [7.92, 5.42, 24.8], [4.42, 7.87, 24.8], [1.76, 7.84, 24.84], [2.36, 5.39, 24.84], [5.87, 9.03, 26.87], [6.47, 6.59, 26.87], [0.29, 9.02, 26.9], [3.82, 6.58, 26.9], [5.88, 2.11, 14.47]], "top_of_the_easiest_route_A": [[5.16, 2.87, 0.0], [7.18, 0.42, 0.0], [1.04, 1.7, 1.98], [3.08, 4.14, 1.98], [1.04, 1.7, 26.96], [3.08, 4.14, 26.96], [5.16, 7.75, 0.0], [7.18, 5.31, 0.0], [1.04, 6.58, 1.98], [3.08, 9.02, 1.98], [1.04, 6.58, 26.96], [3.08, 9.02, 26.96], [2.46, 2.66, 0.0], [7.82, 2.87, 0.0], [4.52, 0.43, 0.0], [1.66, 0.22, 0.0], [2.46, 7.55, 0.0], [7.82, 7.75, 0.0], [4.52, 5.31, 0.0], [1.66, 5.1, 0.0], [5.15, 0.54, 4.14], [7.2, 2.98, 4.14], [3.08, 1.8, 6.19], [1.03, 4.25, 6.18], [5.16, 3.1, 8.33], [7.2, 0.66, 8.3], [3.09, 4.35, 10.37], [1.01, 1.9, 10.37], [7.18, 3.19, 12.6], [5.17, 0.81, 12.6], [3.04, 2.02, 14.46], [1.03, 4.43, 14.46], [7.16, 3.14, 16.36], [5.18, 0.79, 16.35], [3.08, 4.33, 18.57], [1.03, 1.89, 18.59], [5.14, 3.08, 20.62], [7.2, 0.64, 20.63], [1.03, 4.23, 22.75], [3.08, 1.79, 22.75], [5.14, 0.53, 24.8], [7.2, 2.98, 24.8], [5.15, 5.43, 4.14], [7.2, 7.87, 4.14], [3.09, 6.69, 6.18], [1.03, 9.13, 6.18], [5.15, 7.98, 8.32], [7.19, 5.54, 8.31], [3.07, 9.24, 10.34], [1.05, 6.79, 10.33], [7.16, 8.2, 12.45], [5.13, 5.66, 12.53], [3.08, 6.91, 14.47], [1.07, 9.27, 14.51], [7.2, 8.09, 16.47], [5.17, 5.65, 16.4], [3.08, 9.23, 18.58], [1.03, 6.77, 18.61], [5.14, 7.97, 20.62], [7.2, 5.52, 20.63], [1.03, 9.12, 22.75], [3.08, 6.68, 22.75], [5.14, 5.42, 24.8], [7.2, 7.86, 24.8], [0.29, 4.14, 2.04], [3.83, 1.69, 2.04], [5.87, 4.15, 2.07], [6.47, 1.71, 2.07], [1.76, 2.95, 4.1], [2.36, 0.51, 4.1], [4.42, 2.99, 4.14], [7.93, 0.55, 4.14], [0.31, 1.81, 6.21], [3.81, 4.25, 6.22], [6.49, 4.27, 6.22], [5.86, 1.83, 6.22], [2.37, 3.07, 8.28], [1.74, 0.63, 8.28], [7.93, 3.1, 8.31], [4.42, 0.66, 8.29], [0.3, 4.36, 10.34], [3.82, 1.92, 10.38], [6.48, 1.95, 10.42], [5.92, 4.39, 10.45], [2.35, 0.68, 12.42], [1.76, 3.21, 12.4], [7.97, 0.8, 12.42], [4.46, 3.21, 12.52], [0.17, 1.42, 13.27], [3.67, 4.47, 14.47], [6.64, 4.74, 14.46], [7.96, 0.74, 16.52], [4.44, 3.2, 16.41], [2.33, 0.72, 16.5], [1.72, 3.13, 16.48], [6.47, 1.93, 18.53], [5.86, 4.37, 18.53], [3.82, 1.9, 18.55], [0.3, 4.33, 18.59], [7.92, 3.08, 20.65], [4.42, 0.64, 20.64], [1.75, 0.61, 20.66], [2.37, 3.06, 20.66], [5.86, 1.82, 22.72], [6.48, 4.26, 22.72], [3.8, 4.24, 22.73], [0.31, 1.8, 22.73], [7.92, 0.54, 24.8], [4.42, 2.98, 24.8], [1.76, 2.95, 24.84], [2.36, 0.51, 24.84], [5.87, 4.15, 26.87], [6.47, 1.7, 26.87], [0.29, 4.13, 26.9], [3.82, 1.69, 26.9], [0.29, 9.02, 2.04], [3.82, 6.58, 2.04], [5.87, 9.03, 2.07], [6.47, 6.59, 2.07], [1.76, 7.84, 4.1], [2.36, 5.4, 4.1], [4.42, 7.87, 4.14], [7.92, 5.43, 4.14], [0.31, 6.69, 6.21], [3.81, 9.14, 6.21], [6.48, 9.15, 6.22], [5.86, 6.71, 6.22], [2.37, 7.96, 8.27], [1.76, 5.51, 8.27], [7.92, 7.98, 8.28], [4.43, 5.54, 8.29], [0.29, 9.22, 10.38], [3.82, 6.8, 10.36], [6.49, 6.82, 10.43], [5.85, 9.29, 10.4], [2.36, 5.64, 12.41], [1.71, 8.07, 12.41], [4.41, 8.12, 12.45], [5.87, 7.16, 14.44], [0.38, 6.86, 14.48], [3.7, 9.35, 14.47], [6.64, 9.63, 14.48], [7.97, 5.6, 16.49], [4.43, 8.1, 16.48], [2.36, 5.6, 16.52], [1.77, 8.02, 16.56], [6.48, 6.81, 18.55], [5.87, 9.27, 18.53], [3.81, 6.78, 18.57], [0.29, 9.21, 18.56], [7.91, 7.96, 20.66], [4.42, 5.52, 20.65], [1.75, 5.5, 20.67], [2.36, 7.94, 20.66], [5.86, 6.7, 22.72], [6.48, 9.14, 22.72], [3.81, 9.13, 22.73], [0.31, 6.68, 22.73], [7.92, 5.42, 24.8], [4.42, 7.86, 24.8], [1.76, 7.83, 24.84], [2.36, 5.39, 24.84], [5.87, 9.03, 26.87], [6.47, 6.59, 26.87], [0.29, 9.02, 26.9], [3.82, 6.58, 26.9], [6.0, 2.05, 14.45]]}, "run_times": ["search for forms and paths on the learned potential PET-MAD (167 atoms): 4,675 s on 16 vCPUs (AMD EPYC).", "r²SCAN relaxations of forms, paths and saddles in the DFT code, 24 runs (167 atoms): 9 to 214 s each on one H100.", "force constants on the learned potential PET-MAD, from which DFT's optimiser starts, 16 runs (167 atoms): 46 to 313 s each on 8 vCPUs (AMD EPYC, Intel Xeon).", "search for forms and paths on the learned potential PET-MAD, 25 runs (95 to 167 atoms): 8 to 1,727 s each on 8 vCPUs (AMD EPYC, Intel Xeon).", "r²SCAN single point, with a search for lower electronic states, in the DFT code, 14 runs (167 atoms): 30 to 40 s each on one H100.", "PBEsol stresses of the perfect crystal, for its lattice, in the DFT code (6 atoms): 76 s on 16 vCPUs (AMD EPYC).", "PBEsol single point, with a search for lower electronic states, in the DFT code, 4 runs (167 atoms): 20 to 23 s each on one H100.", "RPBE stresses of the perfect crystal, for its lattice, in the DFT code (6 atoms): 59 s on 16 vCPUs (AMD EPYC).", "RPBE single point, with a search for lower electronic states, in the DFT code, 4 runs (167 atoms): 19 to 23 s each on one H100.", "r²SCAN single point, with a search for lower electronic states, in the DFT code (168 atoms): 27 s on one H200.", "PBEsol single point, with a search for lower electronic states, in the DFT code (168 atoms): 18 s on one H200.", "RPBE single point, with a search for lower electronic states, in the DFT code (168 atoms): 17 s on one H200.", "r²SCAN relaxations of forms, paths and saddles in the DFT code, 15 runs (95 atoms): 76 to 884 s each on 8 vCPUs (AMD EPYC, AMD EPYC 9755).", "r²SCAN single point, with a search for lower electronic states, in the DFT code, 5 runs (95 to 96 atoms): 278 to 427 s each on 8 vCPUs (AMD EPYC, AMD EPYC 9755).", "PBEsol single point, with a search for lower electronic states, in the DFT code, 3 runs (95 to 96 atoms): 115 to 189 s each on 8 vCPUs (AMD EPYC, AMD EPYC 9755).", "RPBE single point, with a search for lower electronic states, in the DFT code, 3 runs (95 to 96 atoms): 99 to 184 s each on 8 vCPUs (AMD EPYC, AMD EPYC 9755)."]}